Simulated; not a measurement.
{"material": "Pm-3m ScPd₃(100) on P-4m2 AlInAs₂(100) [zincblende (110)]", "family": "metals on semiconductors and insulators", "design": {"substrate": "AlInAs2", "film": "ScPd3", "fit": 1}, "method": "One abrupt interface between two stoichiometric slabs in vacuum, at 0 K, with the film strained to the substrate. Indices are on the axes of each space group's standard setting. Each crystal was relaxed beforehand in r²SCAN+rVV10 in VASP. The learned potential PET-MAD ranked its faces and endings, and with D3 chose the arrangement, and but for magnetic metals and some other magnets set the film's thinning and inner displacements and each slab's far face, which DFT holds as they are. r²SCAN+rVV10 in our DFT code (PAW, 480 eV, dipole correction) relaxed up to 6 Å on each side of the interface, and the same atoms of each slab alone, for up to three pairs of endings. The values are those of the pair with the highest work of separation less the cost of its two cuts, which is the potential's less what the bare slabs gain in DFT. Band edges are those of the unstrained bulk crystals in HSE06, plus any spin–orbit shift from r²SCAN in VASP, lined up by the atoms' potentials in each slab's middle, and followed to the interface along any field there.", "check_against_measurements": {"summary": "The barriers were compared with published measurements on 249 pairs, whatever face was measured and with a pair's two barriers related by its measured gap, and were 0.45 eV off for electrons and 0.53 for holes (root mean square), with the largest misses on wide gaps. Their differences between two substrates under one metal beat predicting none, though for electrons only narrowly without the gaps of over 5 eV, but those between two metals on one substrate didn't: they were 0.44 eV off against 0.38, though 70% of those measured at 0.2 eV or more had the right sign. The works were compared with those of 62 pairs, mostly from liquid drops on ceramics or glass and then raised by 28% (the median by which the solid metals' calculated surface energies exceed their liquids' measured surface tensions), and were 0.76 J/m² too high on average, most of all on nitrides, SiC and diamond, and their differences were worse than predicting none (1.04 against 0.54 J/m²). The dipole is unchecked. Where two metals' barriers were calculated to differ by 0.65 eV or more, the measured difference was typically a third of that, so a ranking of metals is the calculation's, and may not hold in real contacts. The 25 electron barriers that were calculated at 0.6 eV or less, with 1.5 eV or more for holes, were 0.5 eV too low on average. About a fifth of the library was added after this comparison: most of its magnets, ordered alloys and semimetals, every crystal of over 24 atoms, and those with Pr, Nd or a noble gas. Eleven electron barriers with those metals, seven of them Cr's, were then 0.77 eV off, or 0.43 without Cr on BN, which was 2.2 eV too low. Three more were stopped unfinished.", "properties": {"electron barrier": {"bar": "missed, with an error in a change of substrate of 0.63 eV, against a bar of 0.40 and 1.31 for predicting no change", "least_change_taken_as_resolved": "0.65 eV"}, "hole barrier": {"bar": "missed, with an error in a change of substrate of 0.80 eV, against a bar of 0.40 and 1.71 for predicting no change", "least_change_taken_as_resolved": "0.8 eV"}}, "failed": {"a barrier's change between two metals on one substrate": "an error of 0.44 eV, against a bar of 0.40 and 0.38 for predicting no change", "work of separation": "an error in a change of 1.04 J/m², against a bar of 0.45 and 0.54 for predicting no change"}}, "known_limit": "Against measurements of liquid metals on crystals with a gap, this method's works of separation did worse than predicting no change. They are those of ideal, clean faces, and can be many times the measured ones, above all on diamond, SiC and nitrides.", "warnings": ["Under this face, AlInAs₂'s ordered cell has planes with unlike shares of In and Al, where a random alloy's are alike. So its bare levels and the values belong to this ordering and ending, and needn't be the alloy's.", "AlInAs₂ is a small ordered cell, which stands for a crystal whose mixed atoms are usually disordered. Its gap and band edges may differ from a random one's by a few tenths of an eV.", "Nothing tests how far the two crystals would react in time, or whether this interface could be grown. Other faces, endings or oxygen contents can give very different values."], "substrate": {"formula": "AlInAs2", "space_group": "P-4m2", "lattice_lengths_A": [4.14, 4.14, 5.898], "face": "(100)", "cells_in_the_ending": 1, "outer_planes_before_relaxing": "AlAs, InAs at 2.1 Å", "on_the_relaxed_bare_face": "each element's outermost atom lies at a depth of 0.0 Å for As, 0.8 Å for Al and 2.2 Å for In", "hse06_gap_eV": 1.4, "r2scan_rvv10_gap_without_spin_orbit_coupling_eV": 1.22, "spin_orbit_coupling_included": true, "bare_ionisation_energy_eV": 5.45, "bare_electron_affinity_eV": 4.05}, "film": {"formula": "ScPd3", "space_group": "Pm-3m", "lattice_lengths_A": [3.966, 3.966, 3.966], "face": "(100)", "cells_in_the_ending": 1, "outer_planes_before_relaxing": "Pd₂, ScPd at 2.0 Å", "on_the_relaxed_bare_face": "each element's outermost atom lies at a depth of 0.0 Å for Pd and 1.8 Å for Sc", "note": "The lattice lengths are the unstrained crystal's, and the bare levels the strained film's.", "bare_work_function_eV": 4.73}, "fit": "3 cells of ScPd₃(100) on 2 of AlInAs₂(100), with [010] along [010], in 48.8 Å² and 84 atoms; the film is strained by +4.4% and −0.9% in the plane and −1.6% along its normal", "values": {"electron_barrier_eV": 0.63, "hole_barrier_eV": 0.77, "work_of_separation_J_per_m2": 2.44, "shortest_distance_across_A": 2.45, "interface_dipole_eV": 0.06}, "standard_errors": {}, "definitions": {"electron_barrier_eV": "The substrate's conduction edge less the Fermi level.", "hole_barrier_eV": "The Fermi level less the substrate's valence edge.", "work_of_separation_J_per_m2": "The energy to part the interface into two relaxed slabs, with the film still strained.", "shortest_distance_across_A": "The shortest distance between an atom of the substrate and one of the film.", "interface_dipole_eV": "How far joining raises the film's levels against the substrate's, from where a common vacuum level puts them."}, "search": ["the learned potential PET-MAD, with D3's dispersion, relaxed 32 placings of 4 pairs of endings, and has a work of separation of 2.40 J/m² for this one", "AlInAs₂ ends, before relaxing and in one cell of its face, in AlAs, InAs at 2.1 Å", "ScPd₃ ends, before relaxing and in one cell of its face, in Pd₂, ScPd at 2.0 Å", "AlInAs₂'s indices are on its ordered cell's axes, and its (100) is the (110) face of its parent zincblende"], "other_endings": ["in the same DFT with AlInAs₂ ending in InAs, AlAs at 2.1 Å, which ranks 0.29 J/m² behind: electron barrier 0.61 eV, hole barrier 0.79 eV, dipole +0.19 eV and work of separation 2.16 J/m², with a bare ionisation energy of 5.33 eV for AlInAs₂ and Pd–As nearest across (its joined cell's furthest atom, of In, moved 0.96 Å)", "in the same DFT with ScPd₃ ending in ScPd, Pd₂ at 2.0 Å, which ranks 0.41 J/m² behind: electron barrier 0.47 eV, hole barrier 0.93 eV, dipole −0.45 eV and work of separation 2.04 J/m², with a bare work function of 4.07 eV for ScPd₃ and Pd–Al nearest across (its joined cell's furthest atom, of As, moved 0.93 Å)"], "bonding": "shortest distance across 2.45 Å (Pd–Al, the film's atom first); contacts within 1.17 times their covalent radii and 0.7 Å of both atoms' shortest: Pd–Al 16.4 per nm² at 2.45–2.60 Å, Pd–As 16.4 per nm² at 2.47–2.63 Å", "structure": {"cell_A": [[4.14, 0.0, 0.0], [0.0, 11.796, 0.0], [0.0, 0.0, 48.0]], "symbols": "In As Al As In As Al As In As Al As In As Al As In As Al As In As Al As In As Al As In As Al As In As Al As In As Al As In As Al As In As Al As Sc Pd Pd Pd Sc Pd Pd Pd Sc Pd Pd Pd Sc Pd Pd Pd Sc Pd Pd Pd Sc Pd Pd Pd Sc Pd Pd Pd Sc Pd Pd Pd Sc Pd Pd Pd", "substrate_atoms": 48, "positions_from_the_learned_potential_A": [[4.14, 11.36, 7.52], [2.07, 4.08, 6.87], [2.07, 2.95, 9.05], [0.0, 1.6, 9.12], [0.0, 11.78, 11.21], [2.07, 4.27, 11.17], [2.07, 2.95, 13.26], [0.0, 1.6, 13.26], [0.0, 0.0, 15.33], [2.07, 4.3, 15.33], [2.07, 2.95, 17.4], [0.0, 1.6, 17.4], [0.0, 0.0, 19.47], [2.07, 4.3, 19.47], [2.07, 2.95, 21.54], [0.0, 1.6, 21.54], [0.0, 0.0, 23.61], [2.07, 4.3, 23.61], [2.06, 2.93, 25.64], [4.11, 1.6, 25.7], [4.01, 0.01, 27.78], [2.21, 4.28, 27.68], [2.91, 3.44, 29.89], [0.95, 1.32, 29.93], [4.14, 5.46, 7.52], [2.07, 9.97, 6.87], [2.07, 8.85, 9.05], [0.0, 7.5, 9.12], [0.0, 5.88, 11.21], [2.07, 10.16, 11.17], [2.07, 8.85, 13.26], [0.0, 7.5, 13.26], [0.0, 5.9, 15.33], [2.07, 10.2, 15.33], [2.07, 8.85, 17.4], [0.0, 7.5, 17.4], [0.0, 5.9, 19.47], [2.07, 10.2, 19.47], [2.07, 8.85, 21.54], [0.0, 7.5, 21.54], [0.0, 5.9, 23.61], [2.07, 10.2, 23.61], [2.07, 8.85, 25.65], [0.02, 7.53, 25.67], [0.13, 5.93, 27.74], [1.92, 10.16, 27.73], [1.25, 9.28, 29.95], [3.24, 7.21, 29.87], [3.14, 3.35, 41.11], [1.06, 1.38, 41.13], [3.14, 1.38, 39.25], [1.07, 3.35, 39.25], [3.14, 3.35, 37.26], [1.07, 1.38, 37.28], [3.12, 1.39, 35.34], [1.05, 3.36, 35.35], [3.09, 3.34, 33.43], [1.03, 1.41, 33.41], [3.07, 1.39, 31.38], [0.91, 3.41, 31.34], [3.14, 11.21, 41.11], [1.06, 9.25, 41.13], [3.14, 9.25, 39.25], [1.07, 11.21, 39.25], [3.14, 11.21, 37.26], [1.07, 9.25, 37.28], [3.16, 9.24, 35.34], [1.07, 11.21, 35.33], [3.14, 11.21, 33.43], [1.13, 9.24, 33.39], [3.24, 9.26, 31.39], [1.08, 11.22, 31.47], [3.14, 7.28, 41.11], [1.06, 5.31, 41.13], [3.14, 5.31, 39.25], [1.07, 7.28, 39.25], [3.14, 7.28, 37.26], [1.07, 5.32, 37.28], [3.14, 5.32, 35.34], [1.08, 7.28, 35.33], [3.18, 7.3, 33.42], [1.05, 5.3, 33.4], [3.09, 5.32, 31.47], [1.11, 7.22, 31.34]], "relaxed_positions_A": [[4.14, 11.36, 7.52], [2.07, 4.08, 6.87], [2.07, 2.95, 9.05], [0.0, 1.6, 9.12], [0.0, 11.78, 11.21], [2.07, 4.27, 11.17], [2.07, 2.95, 13.26], [0.0, 1.6, 13.26], [0.0, 0.0, 15.33], [2.07, 4.3, 15.33], [2.07, 2.95, 17.4], [0.0, 1.6, 17.4], [0.0, 0.0, 19.47], [2.07, 4.3, 19.47], [2.07, 2.95, 21.54], [0.0, 1.6, 21.54], [0.0, 0.0, 23.61], [2.07, 4.3, 23.61], [2.08, 2.94, 25.66], [4.13, 1.6, 25.69], [4.02, 0.0, 27.77], [2.23, 4.29, 27.7], [2.92, 3.36, 29.9], [0.95, 1.33, 29.9], [4.14, 5.46, 7.52], [2.07, 9.97, 6.87], [2.07, 8.85, 9.05], [0.0, 7.5, 9.12], [0.0, 5.88, 11.21], [2.07, 10.16, 11.17], [2.07, 8.85, 13.26], [0.0, 7.5, 13.26], [0.0, 5.9, 15.33], [2.07, 10.2, 15.33], [2.07, 8.85, 17.4], [0.0, 7.5, 17.4], [0.0, 5.9, 19.47], [2.07, 10.2, 19.47], [2.07, 8.85, 21.54], [0.0, 7.5, 21.54], [0.0, 5.9, 23.61], [2.07, 10.2, 23.61], [2.06, 8.84, 25.67], [0.01, 7.51, 25.68], [0.15, 5.92, 27.77], [1.93, 10.15, 27.74], [1.23, 9.32, 29.99], [3.23, 7.26, 29.87], [3.13, 3.35, 41.12], [1.06, 1.38, 41.14], [3.13, 1.38, 39.25], [1.06, 3.35, 39.25], [3.13, 3.35, 37.26], [1.06, 1.38, 37.29], [3.12, 1.38, 35.35], [1.05, 3.37, 35.34], [3.09, 3.32, 33.46], [1.04, 1.41, 33.43], [3.08, 1.36, 31.43], [0.92, 3.37, 31.37], [3.13, 11.21, 41.12], [1.06, 9.25, 41.14], [3.13, 9.25, 39.25], [1.06, 11.21, 39.25], [3.13, 11.21, 37.26], [1.06, 9.25, 37.29], [3.15, 9.24, 35.33], [1.07, 11.2, 35.33], [3.14, 11.22, 33.44], [1.12, 9.24, 33.37], [3.23, 9.29, 31.43], [1.08, 11.25, 31.49], [3.13, 7.28, 41.12], [1.06, 5.31, 41.14], [3.13, 5.31, 39.25], [1.06, 7.28, 39.25], [3.13, 7.28, 37.26], [1.06, 5.32, 37.29], [3.13, 5.32, 35.33], [1.07, 7.27, 35.32], [3.17, 7.3, 33.44], [1.05, 5.29, 33.35], [3.09, 5.3, 31.43], [1.11, 7.22, 31.34]], "largest_force_eV_per_A": 0.014}, "run_times": ["structure search with the learned potential PET-MAD and D3 (84 atoms): 215 s on 16 vCPUs (AMD EPYC).", "r²SCAN+rVV10 potentials and edges of a bulk crystal in our DFT code (4 atoms): 4 s on 16 vCPUs (AMD EPYC).", "HSE06 band edges of a bulk crystal in our DFT code (4 atoms): 7 s on 16 vCPUs (AMD EPYC).", "r²SCAN+rVV10 relaxation of a slab in our DFT code, 7 runs (36 to 84 atoms): 36 to 289 s each on 16 vCPUs (AMD EPYC, Intel Xeon).", "r²SCAN+rVV10 single point of a slab in our DFT code, 7 runs (36 to 84 atoms): 28 to 419 s each on 16 vCPUs (AMD EPYC)."]}